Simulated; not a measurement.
{"material": "P-3m1 Ag₂F(10-10) on P-4m2 InGaP₂(100) [zincblende (110)]", "family": "metals on semiconductors and insulators", "design": {"substrate": "InGaP2", "film": "Ag2F", "fit": 1}, "method": "One abrupt interface between two stoichiometric slabs in vacuum, at 0 K, with the film strained to the substrate. Indices are on the axes of each space group's standard setting. Each crystal was relaxed beforehand in r²SCAN+rVV10 in VASP. The learned potential PET-MAD ranked its faces and endings, and with D3 chose the arrangement, and but for magnetic metals and some other magnets set the film's thinning and inner displacements and each slab's far face, which DFT holds as they are. r²SCAN+rVV10 in our DFT code (PAW, 480 eV, dipole correction) relaxed up to 6 Å on each side of the interface, and the same atoms of each slab alone, for up to three pairs of endings. The values are those of the pair with the highest work of separation less the cost of its two cuts, which is the potential's less what the bare slabs gain in DFT. Band edges are those of the unstrained bulk crystals in HSE06, plus any spin–orbit shift from r²SCAN in VASP, lined up by the atoms' potentials in each slab's middle, and followed to the interface along any field there.", "check_against_measurements": {"summary": "The barriers were compared with published measurements on 249 pairs, whatever face was measured and with a pair's two barriers related by its measured gap, and were 0.45 eV off for electrons and 0.53 for holes (root mean square), with the largest misses on wide gaps. Their differences between two substrates under one metal beat predicting none, though for electrons only narrowly without the gaps of over 5 eV, but those between two metals on one substrate didn't: they were 0.44 eV off against 0.38, though 70% of those measured at 0.2 eV or more had the right sign. The works were compared with those of 62 pairs, mostly from liquid drops on ceramics or glass and then raised by 28% (the median by which the solid metals' calculated surface energies exceed their liquids' measured surface tensions), and were 0.76 J/m² too high on average, most of all on nitrides, SiC and diamond, and their differences were worse than predicting none (1.04 against 0.54 J/m²). The dipole is unchecked. Where two metals' barriers were calculated to differ by 0.65 eV or more, the measured difference was typically a third of that, so a ranking of metals is the calculation's, and may not hold in real contacts. The 25 electron barriers that were calculated at 0.6 eV or less, with 1.5 eV or more for holes, were 0.5 eV too low on average. About a fifth of the library was added after this comparison: most of its magnets, ordered alloys and semimetals, every crystal of over 24 atoms, and those with Pr, Nd or a noble gas. Eleven electron barriers with those metals, seven of them Cr's, were then 0.77 eV off, or 0.43 without Cr on BN, which was 2.2 eV too low. Three more were stopped unfinished.", "properties": {"electron barrier": {"bar": "missed, with an error in a change of substrate of 0.63 eV, against a bar of 0.40 and 1.31 for predicting no change", "least_change_taken_as_resolved": "0.65 eV"}, "hole barrier": {"bar": "missed, with an error in a change of substrate of 0.80 eV, against a bar of 0.40 and 1.71 for predicting no change", "least_change_taken_as_resolved": "0.8 eV"}}, "failed": {"a barrier's change between two metals on one substrate": "an error of 0.44 eV, against a bar of 0.40 and 0.38 for predicting no change", "work of separation": "an error in a change of 1.04 J/m², against a bar of 0.45 and 0.54 for predicting no change"}}, "known_limit": "Against measurements of liquid metals on crystals with a gap, this method's works of separation did worse than predicting no change. They are those of ideal, clean faces, and can be many times the measured ones, above all on diamond, SiC and nitrides.", "warnings": ["Under this face, InGaP₂'s ordered cell has planes with unlike shares of In and Ga, where a random alloy's are alike. So its bare levels and the values belong to this ordering and ending, and needn't be the alloy's.", "InGaP₂ is a small ordered cell, which stands for a crystal whose mixed atoms are usually disordered. Its gap and band edges may differ from a random one's by a few tenths of an eV.", "Nothing tests how far the two crystals would react in time, or whether this interface could be grown. Other faces, endings or oxygen contents can give very different values."], "substrate": {"formula": "InGaP2", "space_group": "P-4m2", "lattice_lengths_A": [3.985, 3.985, 5.709], "face": "(100)", "cells_in_the_ending": 1, "outer_planes_before_relaxing": "InP, GaP at 2.0 Å", "on_the_relaxed_bare_face": "each element's outermost atom lies at a depth of 0.0 Å for P, 0.6 Å for In and 2.1 Å for Ga", "hse06_gap_eV": 1.78, "r2scan_rvv10_gap_without_spin_orbit_coupling_eV": 1.39, "spin_orbit_coupling_included": true, "bare_ionisation_energy_eV": 5.42, "bare_electron_affinity_eV": 3.64}, "film": {"formula": "Ag2F", "space_group": "P-3m1", "lattice_lengths_A": [2.97, 2.97, 5.714], "face": "(10-10)", "cells_in_the_ending": 1, "outer_planes_before_relaxing": "Ag, F at 0.9 Å, Ag at 1.7 Å, Ag at 2.6 Å", "on_the_relaxed_bare_face": "each element's outermost atom lies at a depth of 0.0 Å for F and 0.2 Å for Ag", "note": "The lattice lengths are the unstrained crystal's, and the bare levels the strained film's.", "bare_work_function_eV": 4.93}, "fit": "4 cells of Ag₂F(10-10) on 3 of InGaP₂(100), with [0001] along [001], in 68.2 Å² and 132 atoms; the film is strained by +0.6% and −0.1% in the plane and −0.1% along its normal", "values": {"electron_barrier_eV": 1.21, "hole_barrier_eV": 0.57, "work_of_separation_J_per_m2": 1.59, "shortest_distance_across_A": 2.16, "interface_dipole_eV": 0.08}, "standard_errors": {"work_of_separation_J_per_m2": 0.04, "electron_barrier_eV": 0.18, "hole_barrier_eV": 0.18, "interface_dipole_eV": 0.01, "shortest_distance_across_A": 0.14}, "definitions": {"electron_barrier_eV": "The substrate's conduction edge less the Fermi level.", "hole_barrier_eV": "The Fermi level less the substrate's valence edge.", "work_of_separation_J_per_m2": "The energy to part the interface into two relaxed slabs, with the film still strained.", "shortest_distance_across_A": "The shortest distance between an atom of the substrate and one of the film.", "interface_dipole_eV": "How far joining raises the film's levels against the substrate's, from where a common vacuum level puts them.", "standard_errors": "Rough allowances for tied endings, a field in a slab, charge in r²SCAN's bands or a semimetal's gap on the k-mesh. They aren't statistical, and leave out the method's own error."}, "search": ["the learned potential PET-MAD, with D3's dispersion, relaxed 32 placings of 2 pairs of endings, and has a work of separation of 1.59 J/m² for this one", "InGaP₂ ends, before relaxing and in one cell of its face, in InP, GaP at 2.0 Å", "Ag₂F ends, before relaxing and in one cell of its face, in Ag, F at 0.9 Å, Ag at 1.7 Å, Ag at 2.6 Å", "InGaP₂'s indices are on its ordered cell's axes, and its (100) is the (110) face of its parent zincblende"], "other_endings": ["in the same DFT with InGaP₂ ending in GaP, InP at 2.0 Å, which ranks 0.07 J/m² behind: electron barrier 0.84 eV, hole barrier 0.94 eV, dipole +0.10 eV and work of separation 1.51 J/m², with a bare ionisation energy of 5.76 eV for InGaP₂ and F–Ga nearest across (its joined cell's furthest atom, of F, moved 1.57 Å; less sure, for a rearranged joined cell)", "another pair of endings ties with the first, in this ranking or in the potential's alone, so its values could have come first"], "bonding": "shortest distance across 2.16 Å (F–In, the film's atom first); contacts within 1.17 times their covalent radii and 0.7 Å of both atoms' shortest: F–In 5.9 per nm² at 2.16–2.21 Å, Ag–P 7.3 per nm² at 2.42–2.79 Å", "structure": {"cell_A": [[0.0, 5.709, 0.0], [-11.954, 0.0, 0.0], [0.0, 0.0, 50.4]], "symbols": "Ga P In P Ga P In P Ga P In P Ga P In P Ga P In P Ga P In P Ga P In P Ga P In P Ga P In P Ga P In P Ga P In P Ga P In P Ga P In P Ga P In P Ga P In P Ga P In P Ga P In P Ga P In P Ag F Ag Ag F Ag Ag F Ag Ag F Ag Ag F Ag Ag F Ag Ag F Ag Ag F Ag Ag F Ag Ag F Ag Ag F Ag Ag F Ag Ag F Ag Ag F Ag Ag F Ag Ag F Ag Ag F Ag Ag F Ag Ag F Ag Ag F Ag", "substrate_atoms": 72, "positions_from_the_learned_potential_A": [[-5.98, 2.5, 8.12], [-7.97, 1.45, 7.42], [-7.97, 0.02, 9.56], [-5.98, 4.18, 9.74], [-5.97, 2.84, 11.71], [-7.97, 1.52, 11.65], [-7.97, 0.0, 13.67], [-5.98, 4.16, 13.67], [-5.98, 2.85, 15.66], [-7.97, 1.55, 15.66], [-7.97, 0.0, 17.65], [-5.98, 4.16, 17.65], [-5.98, 2.85, 19.65], [-7.97, 1.55, 19.65], [-7.97, 0.0, 21.64], [-5.98, 4.16, 21.64], [-5.98, 2.85, 23.63], [-7.97, 1.55, 23.63], [-7.96, 0.01, 25.63], [-5.97, 4.17, 25.6], [-5.95, 2.89, 27.59], [-7.94, 1.58, 27.63], [-7.94, 5.58, 29.45], [-5.9, 4.12, 29.58], [-2.0, 2.5, 8.12], [-3.99, 1.45, 7.42], [-3.98, 0.02, 9.56], [-1.99, 4.18, 9.74], [-1.99, 2.84, 11.71], [-3.98, 1.52, 11.65], [-3.98, 0.0, 13.67], [-1.99, 4.16, 13.67], [-1.99, 2.85, 15.66], [-3.98, 1.55, 15.66], [-3.98, 0.0, 17.65], [-1.99, 4.16, 17.65], [-1.99, 2.85, 19.65], [-3.98, 1.55, 19.65], [-3.98, 0.0, 21.64], [-1.99, 4.16, 21.64], [-1.99, 2.85, 23.63], [-3.98, 1.55, 23.63], [-3.99, 0.01, 25.65], [-2.0, 4.17, 25.6], [-2.01, 2.88, 27.58], [-3.98, 1.57, 27.65], [-3.98, 0.13, 29.73], [-2.06, 4.12, 29.58], [-9.97, 2.5, 8.12], [-0.0, 1.45, 7.42], [-11.95, 0.02, 9.56], [-9.96, 4.18, 9.74], [-9.96, 2.84, 11.71], [-11.95, 1.52, 11.65], [0.0, 0.0, 13.67], [-9.96, 4.16, 13.67], [-9.96, 2.85, 15.66], [0.0, 1.55, 15.66], [0.0, 0.0, 17.65], [-9.96, 4.16, 17.65], [-9.96, 2.85, 19.65], [0.0, 1.55, 19.65], [0.0, 0.0, 21.64], [-9.96, 4.16, 21.64], [-9.96, 2.85, 23.63], [0.0, 1.55, 23.63], [-0.01, 0.01, 25.63], [-9.96, 4.17, 25.59], [-9.96, 2.85, 27.56], [-0.02, 1.58, 27.63], [-0.02, 5.58, 29.46], [-9.96, 4.12, 29.52], [-6.95, 0.45, 42.81], [-8.44, 2.22, 42.98], [-6.96, 3.62, 41.8], [-5.46, 5.59, 40.52], [-6.95, 1.76, 40.05], [-8.45, 3.29, 38.97], [-6.95, 5.5, 38.09], [-8.45, 1.54, 37.23], [-6.95, 3.25, 36.41], [-5.48, 5.44, 35.56], [-6.92, 1.39, 34.43], [-8.42, 3.16, 33.92], [-6.93, 5.29, 32.92], [-5.29, 0.97, 31.27], [-6.95, 2.95, 31.48], [-9.94, 0.45, 42.81], [-11.43, 2.22, 42.98], [-9.95, 3.62, 41.8], [-8.45, 5.59, 40.52], [-9.94, 1.76, 40.05], [-11.44, 3.29, 38.97], [-9.94, 5.5, 38.09], [-11.43, 1.54, 37.23], [-9.94, 3.25, 36.4], [-8.46, 5.44, 35.52], [-9.94, 1.34, 34.28], [-11.47, 3.15, 33.92], [-9.96, 5.19, 32.85], [-8.29, 0.9, 31.31], [-9.95, 2.79, 31.54], [-0.98, 0.45, 42.81], [-2.47, 2.22, 42.98], [-0.98, 3.62, 41.8], [-11.44, 5.59, 40.52], [-0.97, 1.76, 40.05], [-2.47, 3.29, 38.97], [-0.97, 5.5, 38.09], [-2.47, 1.54, 37.23], [-0.98, 3.25, 36.41], [-11.43, 5.44, 35.52], [-1.0, 1.39, 34.45], [-2.51, 3.19, 33.87], [-1.02, 5.29, 32.94], [-11.61, 0.9, 31.31], [-0.98, 2.96, 31.47], [-3.97, 0.45, 42.81], [-5.46, 2.22, 42.98], [-3.97, 3.62, 41.8], [-2.47, 5.59, 40.52], [-3.96, 1.76, 40.05], [-5.46, 3.29, 38.97], [-3.96, 5.5, 38.09], [-5.46, 1.54, 37.23], [-3.97, 3.26, 36.42], [-2.46, 5.44, 35.56], [-3.96, 1.45, 34.57], [-5.43, 3.19, 33.88], [-3.97, 5.4, 33.03], [-2.66, 0.98, 31.26], [-3.97, 3.21, 31.35]], "relaxed_positions_A": [[-5.98, 2.5, 8.12], [-7.97, 1.45, 7.42], [-7.97, 0.02, 9.56], [-5.98, 4.18, 9.74], [-5.97, 2.84, 11.71], [-7.97, 1.52, 11.65], [-7.97, 0.0, 13.67], [-5.98, 4.16, 13.67], [-5.98, 2.85, 15.66], [-7.97, 1.55, 15.66], [-7.97, 0.0, 17.65], [-5.98, 4.16, 17.65], [-5.98, 2.85, 19.65], [-7.97, 1.55, 19.65], [-7.97, 0.0, 21.64], [-5.98, 4.16, 21.64], [-5.98, 2.85, 23.63], [-7.97, 1.55, 23.63], [-7.96, 0.01, 25.64], [-5.97, 4.17, 25.6], [-5.95, 2.89, 27.59], [-7.95, 1.59, 27.63], [-7.93, 5.58, 29.46], [-5.89, 4.12, 29.58], [-2.0, 2.5, 8.12], [-3.99, 1.45, 7.42], [-3.98, 0.02, 9.56], [-1.99, 4.18, 9.74], [-1.99, 2.84, 11.71], [-3.98, 1.52, 11.65], [-3.98, 0.0, 13.67], [-1.99, 4.16, 13.67], [-1.99, 2.85, 15.66], [-3.98, 1.55, 15.66], [-3.98, 0.0, 17.65], [-1.99, 4.16, 17.65], [-1.99, 2.85, 19.65], [-3.98, 1.55, 19.65], [-3.98, 0.0, 21.64], [-1.99, 4.16, 21.64], [-1.99, 2.85, 23.63], [-3.98, 1.55, 23.63], [-3.98, 0.01, 25.65], [-2.0, 4.17, 25.6], [-2.02, 2.89, 27.59], [-3.98, 1.56, 27.67], [-3.98, 0.13, 29.77], [-2.07, 4.11, 29.59], [-9.97, 2.5, 8.12], [-0.0, 1.45, 7.42], [-11.95, 0.02, 9.56], [-9.96, 4.18, 9.74], [-9.96, 2.84, 11.71], [-11.95, 1.52, 11.65], [0.0, 0.0, 13.67], [-9.96, 4.16, 13.67], [-9.96, 2.85, 15.66], [0.0, 1.55, 15.66], [0.0, 0.0, 17.65], [-9.96, 4.16, 17.65], [-9.96, 2.85, 19.65], [0.0, 1.55, 19.65], [0.0, 0.0, 21.64], [-9.96, 4.16, 21.64], [-9.96, 2.85, 23.63], [0.0, 1.55, 23.63], [-0.01, 0.01, 25.64], [-9.96, 4.18, 25.59], [-9.96, 2.86, 27.55], [-0.02, 1.59, 27.63], [-0.03, 5.58, 29.46], [-9.96, 4.12, 29.51], [-6.96, 0.43, 42.81], [-8.45, 2.2, 42.97], [-6.96, 3.59, 41.8], [-5.46, 5.57, 40.52], [-6.95, 1.73, 40.05], [-8.45, 3.26, 38.97], [-6.96, 5.47, 38.09], [-8.45, 1.52, 37.23], [-6.96, 3.24, 36.41], [-5.47, 5.42, 35.56], [-6.92, 1.39, 34.53], [-8.43, 3.15, 33.91], [-6.94, 5.31, 32.95], [-5.29, 0.97, 31.33], [-6.96, 2.97, 31.49], [-9.95, 0.43, 42.81], [-11.44, 2.2, 42.97], [-9.95, 3.59, 41.8], [-8.45, 5.57, 40.52], [-9.94, 1.73, 40.05], [-11.44, 3.26, 38.97], [-9.94, 5.47, 38.09], [-11.44, 1.52, 37.23], [-9.94, 3.24, 36.41], [-8.45, 5.42, 35.53], [-9.95, 1.33, 34.45], [-11.46, 3.15, 33.91], [-9.95, 5.22, 32.88], [-8.3, 0.89, 31.33], [-9.95, 2.81, 31.54], [-0.98, 0.43, 42.81], [-2.47, 2.2, 42.97], [-0.99, 3.59, 41.8], [-11.44, 5.57, 40.52], [-0.98, 1.73, 40.05], [-2.48, 3.26, 38.97], [-0.98, 5.47, 38.09], [-2.47, 1.52, 37.23], [-0.98, 3.24, 36.41], [-11.44, 5.42, 35.53], [-1.01, 1.39, 34.54], [-2.5, 3.19, 33.87], [-1.0, 5.31, 32.95], [-11.61, 0.89, 31.33], [-0.97, 2.98, 31.49], [-3.97, 0.43, 42.81], [-5.46, 2.2, 42.97], [-3.97, 3.59, 41.8], [-2.48, 5.57, 40.52], [-3.96, 1.73, 40.05], [-5.46, 3.26, 38.97], [-3.97, 5.47, 38.09], [-5.46, 1.52, 37.23], [-3.97, 3.25, 36.42], [-2.47, 5.42, 35.56], [-3.97, 1.44, 34.62], [-5.44, 3.19, 33.87], [-3.97, 5.41, 33.04], [-2.66, 0.97, 31.32], [-3.97, 3.21, 31.39]], "largest_force_eV_per_A": 0.018}, "run_times": ["structure search with the learned potential PET-MAD and D3 (132 atoms): 281 s on 16 vCPUs (AMD EPYC).", "r²SCAN+rVV10 potentials and edges of a bulk crystal in our DFT code (4 atoms): 5 s on 16 vCPUs (AMD EPYC).", "HSE06 band edges of a bulk crystal in our DFT code (4 atoms): 8 s on 16 vCPUs (AMD EPYC).", "r²SCAN+rVV10 relaxation of a slab in our DFT code, 5 runs (60 to 132 atoms): 61 to 470 s each on 16 vCPUs (AMD EPYC).", "r²SCAN+rVV10 single point of a slab in our DFT code, 2 runs (132 atoms): 207 to 211 s each on 60 vCPUs (AMD EPYC, Intel Xeon).", "r²SCAN+rVV10 single point of a slab in our DFT code, 3 runs (60 to 72 atoms): 66 to 154 s each on 16 vCPUs (AMD EPYC, Intel Xeon)."]}